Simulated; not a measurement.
{"material": "Ama2 Sr₂SnS₄(100) on R-3m Sb₂Te₂Se(0001)", "family": "junctions of semiconductors and insulators", "design": {"substrate": "Sb2Te2Se", "film": "Sr2SnS4", "fit": 1}, "method": "One abrupt interface between two stoichiometric slabs in vacuum, at 0 K, with the film strained to the substrate. Indices are on the axes of each space group's standard setting. Each crystal was relaxed beforehand in r²SCAN+rVV10 in VASP. The learned potential PET-MAD ranked its faces and endings, and with D3 chose the arrangement, and but for magnetic metals and some other magnets set the film's thinning and inner displacements and each slab's far face, which DFT holds as they are. r²SCAN+rVV10 in our DFT code (PAW, 480 eV, dipole correction) relaxed up to 6 Å on each side of the interface, and the same atoms of each slab alone, for up to three pairs of endings. The values are those of the pair with the highest work of separation less the cost of its two cuts, which is the potential's less what the bare slabs gain in DFT. Band edges are those of the unstrained bulk crystals in HSE06, plus any spin–orbit shift, lined up by the atoms' potentials in each slab's middle, and followed to the interface along any field there. The spin–orbit shifts of Sb₂Te₂Se are HSE06's own, on that build. They're how far the whole zone's edges move, against the mean potential, when the coupling is turned on. The spin–orbit shifts of Sr₂SnS₄ are from r²SCAN in VASP.", "check_against_measurements": {"summary": "The valence offsets were compared with published measurements on 103 pairs, whatever face was measured, and the conduction offsets on 40, many of them derived from measured gaps. They were 0.91 and 0.93 eV off (root mean square). Half of the valence offsets were within 0.38 eV, but 19 missed by over 1 eV, and the worst by 3.9 eV. Sorted afterwards, those with a face that is said to be made neutral by a partly filled plane, or with a warning of a field, did no better than predicting no change, and those with a gap of over 6 eV were about 1.2 eV off. The work and the dipole are unchecked. About a fifth of the library was added after this comparison: most of its magnets, ordered alloys and semimetals, every crystal of over 24 atoms, and those with Pr, Nd or a noble gas.", "properties": {"valence offset": {"bar": "missed, with a mean error in a change of 0.92 eV, against a bar of 0.35 and 1.76 for predicting no change", "least_change_taken_as_resolved": "0.95 eV"}, "conduction offset": {"bar": "missed, with a mean error in a change of 0.70 eV, against a bar of 0.35 and 1.42 for predicting no change", "least_change_taken_as_resolved": "0.95 eV"}}}, "known_limit": "Our DFT code often warns that a k-mesh, which is shifted off Γ, lacks the crystal's symmetry. For 107 bulk crystals with that warning, the HSE06 gaps were within 0.1 eV of VASP's. Its effect on the slabs is untested.", "warnings": ["Nothing tests how far the two crystals would react in time, or whether this interface could be grown. Other faces, endings or oxygen contents can give very different values."], "caution": "Some of these results are doubtful; see the notes after them.", "substrate": {"formula": "Sb2Te2Se", "space_group": "R-3m", "lattice_lengths_A": [4.199, 4.199, 30.421], "face": "(0001)", "cells_in_the_ending": 1, "outer_planes_before_relaxing": "Te, Sb at 1.7 Å", "on_the_relaxed_bare_face": "each element's outermost atom lies at a depth of 0.0 Å for Te, 1.7 Å for Sb and 3.5 Å for Se", "hse06_gap_eV": null, "r2scan_rvv10_gap_without_spin_orbit_coupling_eV": 0.17, "spin_orbit_coupling_included": true, "bare_ionisation_energy_eV": null, "bare_electron_affinity_eV": null}, "film": {"formula": "Sr2SnS4", "space_group": "Ama2", "lattice_lengths_A": [9.994, 10.327, 7.275], "face": "(100)", "cells_in_the_ending": 2, "outer_planes_before_relaxing": "Sr, S₂ at 0.5 Å, Sr₂Sn₂S₄ at 2.5 Å", "on_the_relaxed_bare_face": "each element's outermost atom lies at a depth of 0.0 Å for Sr, 0.2 Å for S and 2.0 Å for Sn", "note": "The lattice lengths are the unstrained crystal's, and the bare levels the strained film's.", "hse06_gap_eV": 3.58, "r2scan_rvv10_gap_without_spin_orbit_coupling_eV": 3.03, "spin_orbit_coupling_included": true, "bare_ionisation_energy_eV": 5.64, "bare_electron_affinity_eV": 2.05}, "fit": "4 cells of Sr₂SnS₄(100) on 10 of Sb₂Te₂Se(0001), with [001] along [10-10], in 152.7 Å² and 262 atoms; the film is strained by +1.7% and +0.0% in the plane and −0.5% along its normal", "values": {"valence_offset_eV": null, "conduction_offset_eV": null, "work_of_separation_J_per_m2": 0.27, "shortest_distance_across_A": 3.26, "interface_dipole_eV": -0.23, "alignment": null}, "standard_errors": {}, "definitions": {"valence_offset_eV": "The film's valence edge less the substrate's.", "conduction_offset_eV": "The film's conduction edge less the substrate's.", "work_of_separation_J_per_m2": "The energy to part the interface into two relaxed slabs, with the film still strained.", "shortest_distance_across_A": "The shortest distance between an atom of the substrate and one of the film.", "interface_dipole_eV": "How far joining raises the film's levels against the substrate's, from where a common vacuum level puts them."}, "search": ["the learned potential PET-MAD, with D3's dispersion, relaxed 32 placings, and has a work of separation of 0.30 J/m² for this one", "Sb₂Te₂Se ends, before relaxing and in one cell of its face, in Te, Sb at 1.7 Å", "Sr₂SnS₄(100) is made neutral by a partly filled outer plane, and ends, before relaxing and in 2 cells of its face, in Sr, S₂ at 0.5 Å, Sr₂Sn₂S₄ at 2.5 Å"], "other_endings": [], "bonding": "shortest distance across 3.26 Å (Sr–Te, the film's atom first); contacts within 1.17 times their covalent radii and 0.7 Å of both atoms' shortest: Sr–Te 2.6 per nm² at 3.26–3.66 Å", "structure": {"cell_A": [[0.0, 7.273, 0.0], [-20.995, 0.0, 0.0], [0.0, 0.0, 64.0]], "symbols": "Te Sb Se Sb Te Te Sb Se Sb Te Te Sb Se Sb Te Te Sb Se Sb Te Te Sb Se Sb Te Te Sb Se Sb Te Te Sb Se Sb Te Te Sb Se Sb Te Te Sb Se Sb Te Te Sb Se Sb Te Te Sb Se Sb Te Te Sb Se Sb Te Te Sb Se Sb Te Te Sb Se Sb Te Te Sb Se Sb Te Te Sb Se Sb Te Te Sb Se Sb Te Te Sb Se Sb Te Te Sb Se Sb Te Te Sb Se Sb Te Te Sb Se Sb Te Te Sb Se Sb Te Te Sb Se Sb Te Te Sb Se Sb Te Te Sb Se Sb Te Te Sb Se Sb Te Te Sb Se Sb Te Te Sb Se Sb Te Te Sb Se Sb Te Te Sb Se Sb Te Sr S S Sr Sn S S Sr Sn S S S S Sr Sr S S Sr Sn S S Sr Sn S S S S Sr Sr S S Sr Sn S S Sr Sn S S S S Sr Sr S S Sr Sn S S Sr Sn S S S S Sr Sr S S Sr Sn S S Sr Sn S S S S Sr Sr S S Sr Sn S S Sr Sn S S S S Sr Sr S S Sr Sn S S Sr Sn S S S S Sr Sr S S Sr Sn S S Sr Sn S S S S Sr", "substrate_atoms": 150, "positions_from_the_learned_potential_A": [[-14.69, 3.64, 7.49], [-14.69, 1.21, 9.21], [-16.79, 2.43, 11.01], [-14.7, 3.64, 12.8], [-14.7, 1.21, 14.53], [-16.8, 2.42, 17.64], [-16.8, 0.0, 19.38], [-14.7, 1.21, 21.16], [-16.8, 2.42, 22.94], [-16.8, 0.0, 24.67], [-14.7, 1.21, 27.78], [-16.8, 2.42, 29.52], [-16.8, 7.25, 31.28], [-14.77, 1.21, 33.09], [-16.81, 2.4, 34.87], [-16.79, 7.27, 7.49], [-16.79, 4.85, 9.21], [-18.89, 6.06, 11.01], [-16.8, 7.27, 12.8], [-16.8, 4.85, 14.53], [-18.9, 6.06, 17.64], [-18.9, 3.64, 19.38], [-16.8, 4.85, 21.16], [-18.9, 6.06, 22.94], [-18.9, 3.64, 24.67], [-16.8, 4.85, 27.78], [-18.9, 6.06, 29.52], [-18.9, 3.63, 31.3], [-16.82, 4.79, 33.12], [-18.89, 6.04, 34.88], [-10.49, 3.64, 7.49], [-10.49, 1.21, 9.21], [-12.59, 2.43, 11.01], [-10.5, 3.64, 12.8], [-10.5, 1.21, 14.53], [-12.6, 2.42, 17.64], [-12.6, 0.0, 19.38], [-10.5, 1.21, 21.16], [-12.6, 2.42, 22.94], [-12.6, 0.0, 24.67], [-10.5, 1.21, 27.78], [-12.6, 2.42, 29.52], [-12.59, 0.02, 31.29], [-10.45, 1.22, 33.11], [-12.65, 2.5, 34.66], [-12.59, 7.27, 7.49], [-12.59, 4.85, 9.21], [-14.69, 6.06, 11.01], [-12.6, 7.27, 12.8], [-12.6, 4.85, 14.53], [-14.7, 6.06, 17.64], [-14.7, 3.64, 19.38], [-12.6, 4.85, 21.16], [-14.7, 6.06, 22.94], [-14.7, 3.64, 24.67], [-12.6, 4.85, 27.78], [-14.7, 6.06, 29.52], [-14.7, 3.65, 31.3], [-12.61, 4.97, 33.03], [-14.69, 6.03, 34.78], [-6.29, 3.64, 7.49], [-6.29, 1.21, 9.21], [-8.39, 2.43, 11.01], [-6.3, 3.64, 12.8], [-6.3, 1.21, 14.53], [-8.4, 2.42, 17.64], [-8.4, 0.0, 19.38], [-6.3, 1.21, 21.16], [-8.4, 2.42, 22.94], [-8.4, 0.0, 24.67], [-6.3, 1.21, 27.78], [-8.4, 2.42, 29.52], [-8.36, 7.26, 31.36], [-6.35, 1.15, 33.17], [-8.37, 2.39, 34.91], [-8.39, 7.27, 7.49], [-8.39, 4.85, 9.21], [-10.49, 6.06, 11.01], [-8.4, 7.27, 12.8], [-8.4, 4.85, 14.53], [-10.5, 6.06, 17.64], [-10.5, 3.64, 19.38], [-8.4, 4.85, 21.16], [-10.5, 6.06, 22.94], [-10.5, 3.64, 24.67], [-8.4, 4.85, 27.78], [-10.5, 6.06, 29.52], [-10.48, 3.63, 31.26], [-8.35, 4.82, 33.18], [-10.56, 6.12, 34.89], [-2.09, 3.64, 7.49], [-2.1, 1.21, 9.21], [-4.19, 2.43, 11.01], [-2.1, 3.64, 12.8], [-2.1, 1.21, 14.53], [-4.2, 2.42, 17.64], [-4.2, 0.0, 19.38], [-2.1, 1.21, 21.16], [-4.2, 2.42, 22.94], [-4.2, 0.0, 24.67], [-2.1, 1.21, 27.78], [-4.2, 2.42, 29.52], [-4.22, 7.27, 31.25], [-2.11, 1.22, 33.05], [-4.18, 2.47, 34.85], [-4.19, 7.27, 7.49], [-4.2, 4.85, 9.21], [-6.29, 6.06, 11.01], [-4.2, 7.27, 12.8], [-4.2, 4.85, 14.53], [-6.3, 6.06, 17.64], [-6.3, 3.64, 19.38], [-4.2, 4.85, 21.16], [-6.3, 6.06, 22.94], [-6.3, 3.64, 24.67], [-4.2, 4.85, 27.78], [-6.3, 6.06, 29.52], [-6.32, 3.66, 31.4], [-4.24, 4.85, 33.14], [-6.32, 6.02, 34.92], [-18.89, 3.64, 7.49], [-18.89, 1.21, 9.21], [-20.99, 2.43, 11.01], [-18.9, 3.64, 12.8], [-18.9, 1.21, 14.53], [-0.0, 2.42, 17.64], [-21.0, 0.0, 19.38], [-18.9, 1.21, 21.16], [-0.0, 2.42, 22.94], [-21.0, 0.0, 24.67], [-18.9, 1.21, 27.78], [-21.0, 2.42, 29.52], [-21.0, 7.27, 31.31], [-18.84, 1.13, 33.09], [-20.97, 2.4, 34.69], [-20.99, 7.27, 7.49], [-20.99, 4.85, 9.21], [-2.09, 6.06, 11.01], [-0.0, 7.27, 12.8], [-21.0, 4.85, 14.53], [-2.1, 6.06, 17.64], [-2.1, 3.64, 19.38], [-21.0, 4.85, 21.16], [-2.1, 6.06, 22.94], [-2.1, 3.64, 24.67], [-0.0, 4.85, 27.78], [-2.1, 6.06, 29.52], [-2.11, 3.64, 31.31], [-20.97, 4.92, 33.1], [-2.07, 6.07, 34.86], [-7.27, 5.01, 56.51], [-9.44, 6.98, 56.22], [-15.02, 3.92, 56.37], [-15.43, 1.8, 54.3], [-9.52, 1.45, 54.57], [-16.83, 6.58, 54.43], [-7.78, 3.14, 54.43], [-10.7, 5.33, 54.05], [-14.73, 5.35, 54.46], [-11.57, 2.68, 54.74], [-13.08, 7.04, 54.5], [-9.54, 0.29, 52.44], [-14.7, 3.99, 52.46], [-7.12, 5.12, 51.99], [-12.31, 1.54, 52.04], [-15.22, 0.27, 51.44], [-9.97, 3.91, 51.44], [-9.1, 1.76, 49.5], [-15.27, 1.68, 49.5], [-7.87, 6.45, 49.5], [-16.97, 3.37, 49.5], [-14.35, 5.4, 49.5], [-10.03, 5.32, 49.5], [-13.12, 2.82, 49.5], [-11.72, 7.01, 49.5], [-15.22, 0.28, 47.56], [-9.97, 3.91, 47.56], [-7.11, 5.1, 47.02], [-12.36, 1.47, 47.02], [-9.5, 0.28, 46.47], [-14.75, 3.91, 46.47], [-15.61, 1.76, 44.53], [-9.45, 1.68, 44.53], [-16.85, 6.45, 44.53], [-7.75, 3.36, 44.53], [-10.36, 5.39, 44.53], [-14.69, 5.31, 44.53], [-11.6, 2.82, 44.53], [-13.0, 7.0, 44.53], [-9.47, 0.24, 42.6], [-14.77, 3.91, 42.6], [-7.16, 5.21, 41.95], [-12.35, 1.45, 42.03], [-15.28, 0.32, 41.62], [-9.87, 3.88, 41.64], [-8.66, 1.7, 40.02], [-15.28, 1.68, 39.62], [-8.03, 6.3, 39.22], [-16.95, 3.36, 39.55], [-14.59, 5.36, 39.76], [-10.03, 5.03, 39.52], [-13.17, 2.87, 39.58], [-11.83, 6.61, 39.78], [-15.04, 0.24, 37.74], [-10.06, 3.25, 37.89], [-12.16, 1.13, 37.58], [-17.77, 5.01, 56.51], [-19.94, 6.98, 56.22], [-4.53, 3.92, 56.37], [-4.93, 1.8, 54.3], [-20.02, 1.45, 54.57], [-6.33, 6.58, 54.43], [-18.28, 3.14, 54.43], [-0.2, 5.33, 54.05], [-4.23, 5.35, 54.46], [-1.07, 2.68, 54.74], [-2.59, 7.04, 54.5], [-20.04, 0.29, 52.44], [-4.2, 3.99, 52.46], [-17.62, 5.12, 51.99], [-1.81, 1.54, 52.04], [-4.72, 0.27, 51.44], [-20.46, 3.91, 51.44], [-19.6, 1.76, 49.5], [-4.78, 1.68, 49.5], [-18.37, 6.45, 49.5], [-6.47, 3.37, 49.5], [-3.85, 5.4, 49.5], [-20.52, 5.32, 49.5], [-2.62, 2.82, 49.5], [-1.22, 7.01, 49.5], [-4.72, 0.28, 47.56], [-20.46, 3.91, 47.56], [-17.61, 5.1, 47.02], [-1.86, 1.47, 47.02], [-20.0, 0.28, 46.47], [-4.25, 3.91, 46.47], [-5.11, 1.76, 44.53], [-19.94, 1.68, 44.53], [-6.35, 6.45, 44.53], [-18.24, 3.36, 44.53], [-20.86, 5.39, 44.53], [-4.2, 5.31, 44.53], [-1.1, 2.82, 44.53], [-2.5, 7.0, 44.53], [-19.99, 0.25, 42.6], [-4.26, 3.92, 42.59], [-17.67, 5.18, 42.0], [-1.86, 1.5, 42.03], [-4.82, 0.39, 41.58], [-20.46, 3.96, 41.61], [-19.38, 1.69, 39.96], [-4.74, 1.74, 39.57], [-18.38, 6.35, 39.31], [-6.35, 3.47, 39.47], [-3.92, 5.45, 39.8], [-20.45, 5.15, 39.5], [-2.61, 2.91, 39.55], [-1.16, 6.88, 39.59], [-4.53, 0.22, 37.74], [-20.56, 3.44, 37.83], [-1.79, 1.36, 37.34]], "relaxed_positions_A": [[-14.69, 3.64, 7.49], [-14.69, 1.21, 9.21], [-16.79, 2.43, 11.01], [-14.7, 3.64, 12.8], [-14.7, 1.21, 14.53], [-16.8, 2.42, 17.64], [-16.8, 0.0, 19.38], [-14.7, 1.21, 21.16], [-16.8, 2.42, 22.94], [-16.8, 0.0, 24.67], [-14.7, 1.21, 27.78], [-16.8, 2.42, 29.52], [-16.8, 7.24, 31.28], [-14.76, 1.21, 33.09], [-16.8, 2.39, 34.87], [-16.79, 7.27, 7.49], [-16.79, 4.85, 9.21], [-18.89, 6.06, 11.01], [-16.8, 7.27, 12.8], [-16.8, 4.85, 14.53], [-18.9, 6.06, 17.64], [-18.9, 3.64, 19.38], [-16.8, 4.85, 21.16], [-18.9, 6.06, 22.94], [-18.9, 3.64, 24.67], [-16.8, 4.85, 27.78], [-18.9, 6.06, 29.52], [-18.9, 3.63, 31.3], [-16.81, 4.78, 33.13], [-18.89, 6.03, 34.88], [-10.49, 3.64, 7.49], [-10.49, 1.21, 9.21], [-12.59, 2.43, 11.01], [-10.5, 3.64, 12.8], [-10.5, 1.21, 14.53], [-12.6, 2.42, 17.64], [-12.6, 0.0, 19.38], [-10.5, 1.21, 21.16], [-12.6, 2.42, 22.94], [-12.6, 0.0, 24.67], [-10.5, 1.21, 27.78], [-12.6, 2.42, 29.52], [-12.59, 0.02, 31.3], [-10.44, 1.21, 33.11], [-12.64, 2.5, 34.67], [-12.59, 7.27, 7.49], [-12.59, 4.85, 9.21], [-14.69, 6.06, 11.01], [-12.6, 7.27, 12.8], [-12.6, 4.85, 14.53], [-14.7, 6.06, 17.64], [-14.7, 3.64, 19.38], [-12.6, 4.85, 21.16], [-14.7, 6.06, 22.94], [-14.7, 3.64, 24.67], [-12.6, 4.85, 27.78], [-14.7, 6.06, 29.52], [-14.7, 3.64, 31.3], [-12.61, 4.97, 33.01], [-14.69, 6.03, 34.79], [-6.29, 3.64, 7.49], [-6.29, 1.21, 9.21], [-8.39, 2.43, 11.01], [-6.3, 3.64, 12.8], [-6.3, 1.21, 14.53], [-8.4, 2.42, 17.64], [-8.4, 0.0, 19.38], [-6.3, 1.21, 21.16], [-8.4, 2.42, 22.94], [-8.4, 0.0, 24.67], [-6.3, 1.21, 27.78], [-8.4, 2.42, 29.52], [-8.37, 7.26, 31.36], [-6.35, 1.16, 33.16], [-8.37, 2.39, 34.91], [-8.39, 7.27, 7.49], [-8.39, 4.85, 9.21], [-10.49, 6.06, 11.01], [-8.4, 7.27, 12.8], [-8.4, 4.85, 14.53], [-10.5, 6.06, 17.64], [-10.5, 3.64, 19.38], [-8.4, 4.85, 21.16], [-10.5, 6.06, 22.94], [-10.5, 3.64, 24.67], [-8.4, 4.85, 27.78], [-10.5, 6.06, 29.52], [-10.47, 3.63, 31.26], [-8.34, 4.82, 33.17], [-10.55, 6.09, 34.88], [-2.09, 3.64, 7.49], [-2.1, 1.21, 9.21], [-4.19, 2.43, 11.01], [-2.1, 3.64, 12.8], [-2.1, 1.21, 14.53], [-4.2, 2.42, 17.64], [-4.2, 0.0, 19.38], [-2.1, 1.21, 21.16], [-4.2, 2.42, 22.94], [-4.2, 0.0, 24.67], [-2.1, 1.21, 27.78], [-4.2, 2.42, 29.52], [-4.22, 7.26, 31.26], [-2.11, 1.23, 33.04], [-4.18, 2.45, 34.84], [-4.19, 7.27, 7.49], [-4.2, 4.85, 9.21], [-6.29, 6.06, 11.01], [-4.2, 7.27, 12.8], [-4.2, 4.85, 14.53], [-6.3, 6.06, 17.64], [-6.3, 3.64, 19.38], [-4.2, 4.85, 21.16], [-6.3, 6.06, 22.94], [-6.3, 3.64, 24.67], [-4.2, 4.85, 27.78], [-6.3, 6.06, 29.52], [-6.32, 3.65, 31.39], [-4.24, 4.84, 33.13], [-6.31, 6.02, 34.92], [-18.89, 3.64, 7.49], [-18.89, 1.21, 9.21], [-20.99, 2.43, 11.01], [-18.9, 3.64, 12.8], [-18.9, 1.21, 14.53], [0.0, 2.42, 17.64], [-21.0, 0.0, 19.38], [-18.9, 1.21, 21.16], [0.0, 2.42, 22.94], [-21.0, 0.0, 24.67], [-18.9, 1.21, 27.78], [-21.0, 2.42, 29.52], [-20.99, 7.26, 31.32], [-18.84, 1.14, 33.09], [-20.96, 2.39, 34.7], [-20.99, 7.27, 7.49], [-20.99, 4.85, 9.21], [-2.09, 6.06, 11.01], [0.0, 7.27, 12.8], [-21.0, 4.85, 14.53], [-2.1, 6.06, 17.64], [-2.1, 3.64, 19.38], [-21.0, 4.85, 21.16], [-2.1, 6.06, 22.94], [-2.1, 3.64, 24.67], [0.0, 4.85, 27.78], [-2.1, 6.06, 29.52], [-2.11, 3.64, 31.31], [-20.97, 4.91, 33.09], [-2.07, 6.06, 34.84], [-7.28, 5.01, 56.53], [-9.45, 6.98, 56.24], [-15.04, 3.93, 56.38], [-15.44, 1.8, 54.31], [-9.53, 1.45, 54.58], [-16.84, 6.58, 54.44], [-7.79, 3.14, 54.44], [-10.71, 5.33, 54.06], [-14.74, 5.35, 54.47], [-11.58, 2.68, 54.75], [-13.1, 7.04, 54.51], [-9.56, 0.29, 52.45], [-14.71, 3.99, 52.47], [-7.13, 5.12, 52.01], [-12.32, 1.54, 52.05], [-15.23, 0.28, 51.45], [-9.98, 3.91, 51.45], [-9.11, 1.76, 49.51], [-15.29, 1.68, 49.51], [-7.88, 6.45, 49.51], [-16.98, 3.37, 49.51], [-14.36, 5.4, 49.51], [-10.04, 5.32, 49.51], [-13.13, 2.82, 49.51], [-11.73, 7.01, 49.51], [-15.23, 0.28, 47.57], [-9.98, 3.91, 47.57], [-7.12, 5.1, 47.03], [-12.37, 1.47, 47.03], [-9.51, 0.28, 46.49], [-14.76, 3.91, 46.49], [-15.62, 1.76, 44.54], [-9.46, 1.68, 44.54], [-16.86, 6.45, 44.54], [-7.76, 3.37, 44.54], [-10.37, 5.39, 44.54], [-14.71, 5.31, 44.54], [-11.61, 2.82, 44.54], [-13.01, 7.0, 44.54], [-9.47, 0.23, 42.61], [-14.78, 3.91, 42.61], [-7.16, 5.21, 41.97], [-12.36, 1.44, 42.04], [-15.29, 0.32, 41.62], [-9.87, 3.87, 41.64], [-8.67, 1.69, 40.03], [-15.29, 1.68, 39.63], [-8.03, 6.3, 39.21], [-16.95, 3.36, 39.55], [-14.6, 5.37, 39.77], [-10.02, 5.02, 39.52], [-13.17, 2.87, 39.59], [-11.83, 6.6, 39.77], [-15.04, 0.24, 37.73], [-10.07, 3.25, 37.88], [-12.18, 1.13, 37.59], [-17.78, 5.01, 56.53], [-19.95, 6.98, 56.24], [-4.54, 3.93, 56.38], [-4.94, 1.8, 54.31], [-20.03, 1.45, 54.58], [-6.34, 6.58, 54.44], [-18.29, 3.14, 54.44], [-0.21, 5.33, 54.06], [-4.24, 5.35, 54.47], [-1.08, 2.68, 54.75], [-2.6, 7.04, 54.51], [-20.05, 0.29, 52.45], [-4.22, 3.99, 52.47], [-17.63, 5.12, 52.01], [-1.82, 1.54, 52.05], [-4.73, 0.28, 51.45], [-20.48, 3.91, 51.45], [-19.61, 1.76, 49.51], [-4.79, 1.68, 49.51], [-18.38, 6.45, 49.51], [-6.48, 3.37, 49.51], [-3.86, 5.4, 49.51], [-20.53, 5.32, 49.51], [-2.63, 2.82, 49.51], [-1.24, 7.01, 49.51], [-4.73, 0.28, 47.57], [-20.48, 3.91, 47.57], [-17.62, 5.1, 47.03], [-1.87, 1.47, 47.03], [-20.01, 0.28, 46.49], [-4.26, 3.91, 46.49], [-5.12, 1.76, 44.54], [-19.96, 1.68, 44.54], [-6.36, 6.45, 44.54], [-18.26, 3.37, 44.54], [-20.87, 5.39, 44.54], [-4.21, 5.31, 44.54], [-1.11, 2.82, 44.54], [-2.51, 7.0, 44.54], [-20.0, 0.25, 42.61], [-4.27, 3.93, 42.59], [-17.67, 5.17, 42.01], [-1.86, 1.49, 42.04], [-4.83, 0.37, 41.58], [-20.46, 3.95, 41.61], [-19.38, 1.69, 39.96], [-4.74, 1.73, 39.58], [-18.38, 6.35, 39.3], [-6.36, 3.47, 39.46], [-3.93, 5.44, 39.79], [-20.44, 5.14, 39.51], [-2.62, 2.91, 39.57], [-1.16, 6.87, 39.6], [-4.53, 0.22, 37.73], [-20.57, 3.45, 37.82], [-1.78, 1.36, 37.38]], "largest_force_eV_per_A": 0.022}, "notes_on_the_results": {"warnings": ["Over the whole zone, and with spin–orbit coupling, HSE06 leaves Sb₂Te₂Se next to no gap, so it has no band edges to line up.", "Sr₂SnS₄'s bare levels, and so the dipole, are those of its partly filled plane, and may be far from a real surface's. So may the line-up, where the crystals hardly bond."], "why_null": "Values of hse06_gap_eV, bare_ionisation_energy_eV, bare_electron_affinity_eV, valence_offset_eV, conduction_offset_eV and alignment that aren't known to be sound are left out."}, "run_times": ["structure search with the learned potential PET-MAD and D3 (262 atoms): 435 s on 16 vCPUs (AMD EPYC).", "r²SCAN+rVV10 potentials and edges of a bulk crystal in our DFT code, 2 runs (5 to 14 atoms): 9 to 10 s each on 16 vCPUs (AMD EPYC).", "HSE06 band edges of a bulk crystal in our DFT code, 2 runs (5 to 14 atoms): 10 to 14 s each on 16 vCPUs (AMD EPYC).", "r²SCAN+rVV10 relaxation of a slab in our DFT code (262 atoms): 802 s on 60 vCPUs (Intel Xeon).", "r²SCAN+rVV10 single point of a slab in our DFT code (262 atoms): 824 s on 60 vCPUs (Intel Xeon).", "r²SCAN+rVV10 relaxation of a slab in our DFT code, 2 runs (112 to 150 atoms): 99 to 223 s each on 16 vCPUs (AMD EPYC, Intel Xeon).", "r²SCAN+rVV10 single point of a slab in our DFT code, 2 runs (112 to 150 atoms): 141 to 320 s each on 16 vCPUs (AMD EPYC, Intel Xeon).", "r²SCAN+rVV10 relaxation of a slab in our DFT code, with no result as it stopped with an error, 2 runs: 415 s each on 16 vCPUs (Intel Xeon).", "HSE06 band edges of Sb₂Te₂Se, at listed points and over the zone, in our DFT code (5 atoms): 17 s on 16 vCPUs (AMD EPYC).", "HSE06 band edges of Sb₂Te₂Se over the zone, without and with spin–orbit coupling, each started from r²SCAN, in our DFT code (5 atoms): 66 s on 16 vCPUs (Intel Xeon).", "HSE06 band edges of Sr₂SnS₄, at listed points and over the zone, in our DFT code (14 atoms): 22 s on 16 vCPUs (AMD EPYC)."]}